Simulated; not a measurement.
{"formula": "YZr2Pb", "space_group": "Cmcm", "property": "Bader charges", "method": {"name": "r²SCAN, with Bader's analysis of an all-electron density by linearised augmented plane waves (LAPW), on the structure that was relaxed by PAW", "program": "The DFT code, after a first analysis in the DFT code", "known_error": "LAPW is used since a first analysis by PAW showed a very flat density between the atoms. There a small change of the density can create, remove or multiply the electrons outside the atoms, and the DFT code warns that even a small error or strain can change an atom's charge by over 1 e. We give no figure for LAPW's own error, and these values are for one functional, one volume and one k-mesh, and for its default basis. A larger basis can still change or remove a faint maximum."}, "notes": ["Sites are numbered by element in the order of the structure's list, and are given only where an element's atoms differ by 0.05 e or more.", "A Bader charge is not an oxidation state: in a salt it's usually smaller, and in an alloy it also counts how the atoms share the space.", "Our own script averages the atoms' charges, and gives any maximum of the density on a bond between two like atoms of a non-metal or metalloid to those atoms.", "Electrons between the atoms, as in an electride, count as an atom's unless the density has a maximum there.", "The values leave out spin–orbit coupling."], "values": {"mean_charges_e": {"Y": 1.59, "Zr": 0.28, "Pb": -2.09}, "charges_of_unlike_sites_e": {"Zr1": 0.2, "Zr2": 0.36}, "mean_basin_volumes_Å3": {"Y": 18.4, "Zr": 22.4, "Pb": 41.6}, "electrons_outside_the_atoms_per_formula_unit": 0.06}, "structure": {"cell": {"a": 4.41, "b": 21.51, "c": 4.427}, "sites": [["Y", "4c", 0, 0.1893, 0.25], ["Zr", "4c", 0, 0.5516, 0.25], ["Zr", "4c", 0, 0.9468, 0.25], ["Pb", "4c", 0, 0.3382, 0.25]], "relaxed_in": "r²SCAN", "starting_structure": "a guess, made by putting other elements into another crystal's structure, and relaxing or resizing it with learned potentials"}, "ground_state": {"method": "r²SCAN", "program": "dft", "energy_above_hull_meV_per_atom": 0, "magnetic_order": "none"}, "notes_on_the_results": {"notes": ["The density has maxima away from the nuclei, whose 0.06 electrons per formula unit belong to no atom.", "Those maxima are faint: on the way to a nearby nucleus the density falls by at most 0.083%. The charges of a formula unit's atoms add up to the electrons outside the atoms, and so depend on them too.", "No other run in this record confirms LAPW's figures."]}, "run_times": {"this_property": ["r²SCAN single point with Bader charges (8 atoms, 480 k-points): 1.9 min on 4 vCPUs (Intel Xeon).", "r²SCAN all-electron LAPW single point with Bader charges (8 atoms, 480 k-points): 3.6 min on 4 vCPUs (Intel Xeon).", "Together these used 22 vCPU-minutes."]}}